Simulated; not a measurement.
{"formula": "ZrAl2B28", "space_group": "P1", "property": "Bader charges", "method": {"name": "r²SCAN, with Bader's analysis of the density", "program": "our DFT code", "known_error": "In our tests on over 100 crystals, our DFT code's and VASP's mean charges of an element differed by 0.01 e in the median, and by about 0.3 e at most, in perchlorates, where our DFT code's match a calculation with all the electrons."}, "notes": ["Sites are numbered by element in the order of the structure's list, and are given only where an element's atoms differ by 0.05 e or more.", "A Bader charge is not an oxidation state: in a salt it's usually smaller, and in an alloy it also counts how the atoms share the space.", "Our own script averages the atoms' charges, and gives any maximum of the density on a bond between two like atoms of a non-metal or metalloid to those atoms.", "The remaining notes are on the crystal's structure and ground state.", "In an intermetallic compound, boride, carbide or silicide of a transition metal, the gap in r²SCAN can be too wide as well as too narrow."], "caution": "The crystal's structure or ground state is in some doubt; see the notes after the results.", "values": {"mean_charges_e": {"Zr": 1.73, "Al": 2.24, "B": -0.22}, "charges_of_unlike_sites_e": {"Al1": 2.45, "Al2": 2.44, "Al3": 2.44, "Al4": 1.62, "B1": -0.1, "B2": -0.22, "B3": -0.54, "B4": -0.24, "B5": -0.21, "B6": -0.07, "B7": -0.05, "B8": -0.21, "B9": -0.07, "B10": -0.51, "B11": -0.13, "B12": -0.29, "B13": -0.05, "B14": -0.89, "B15": -0.66, "B16": -0.26, "B17": -0.25, "B18": -0.02, "B19": -0.07, "B20": -0.92, "B21": -0.17, "B22": -0.19, "B23": -0.67, "B24": 0.0, "B25": -0.4, "B26": -0.19, "B27": -0.16, "B28": -0.23, "B29": -0.05, "B30": 0.01, "B31": -0.18, "B32": 0.02, "B33": -0.41, "B34": -0.03, "B35": -0.07, "B36": -0.13, "B37": -0.13, "B38": -0.23, "B39": 0.0, "B40": 0.01, "B41": -0.72, "B42": -0.13, "B43": -0.12, "B44": -0.48, "B45": 0.06, "B46": -0.23, "B47": -0.15, "B48": -0.67, "B49": 0.0, "B50": -0.06, "B51": -0.45, "B52": -0.27, "B53": -0.05, "B54": -0.14, "B55": 0.0, "B56": -0.02}, "mean_basin_volumes_Å3": {"Zr": 13.3, "Al": 5.0, "B": 7.9}}, "structure": {"cell": {"a": 7.171, "b": 7.207, "c": 10.963, "alpha": 101.21, "beta": 103.1, "gamma": 111.62}, "sites": [["Zr", "1a", 0.0808, -0.0069, 0.0846], ["Zr", "1a", 0.1463, 0.8102, 0.3342], ["Al", "1a", 0.0896, 0.4244, 0.6654], ["Al", "1a", 0.3144, 0.3942, 0.9145], ["Al", "1a", 0.5858, 0.4024, 0.1809], ["Al", "1a", 0.5705, 0.0499, 0.53], ["B", "1a", 0.0376, 0.3658, 0.0088], ["B", "1a", 0.0417, 0.6223, 0.0331], ["B", "1a", 0.0412, 0.4832, 0.8796], ["B", "1a", 0.1068, 0.3174, 0.465], ["B", "1a", 0.1168, 0.1773, 0.3165], ["B", "1a", 0.1197, 0.44, 0.3414], ["B", "1a", 0.1903, 0.7659, 0.5927], ["B", "1a", 0.1913, 0.0069, 0.569], ["B", "1a", 0.1984, 0.7802, 0.7609], ["B", "1a", 0.2027, 0.1592, 0.7178], ["B", "1a", 0.206, 0.0261, 0.8385], ["B", "1a", 0.2732, 0.1816, 0.4752], ["B", "1a", 0.2742, 0.5988, 0.5081], ["B", "1a", 0.277, 0.3715, 0.0976], ["B", "1a", 0.2864, 0.6344, 0.8489], ["B", "1a", 0.289, 0.3653, 0.261], ["B", "1a", 0.3088, 0.7981, 0.1265], ["B", "1a", 0.3528, 0.0046, 0.7244], ["B", "1a", 0.3701, 0.4371, 0.589], ["B", "1a", 0.3743, 0.1757, 0.0003], ["B", "1a", 0.383, 0.2052, 0.3432], ["B", "1a", 0.3858, 0.6234, 0.3765], ["B", "1a", 0.386, 0.4357, 0.7493], ["B", "1a", 0.4542, 0.7773, 0.0071], ["B", "1a", 0.4554, 0.6442, 0.1292], ["B", "1a", 0.461, 0.0253, 0.0897], ["B", "1a", 0.4683, 0.0375, 0.259], ["B", "1a", 0.4692, 0.7966, 0.2839], ["B", "1a", 0.5421, 0.3744, 0.511], ["B", "1a", 0.5406, 0.6285, 0.5357], ["B", "1a", 0.5513, 0.4893, 0.3838], ["B", "1a", 0.6152, 0.1751, 0.8153], ["B", "1a", 0.6176, 0.3189, 0.9697], ["B", "1a", 0.6203, 0.4381, 0.8404], ["B", "1a", 0.6965, 0.0072, 0.0654], ["B", "1a", 0.6963, 0.7705, 0.0909], ["B", "1a", 0.7027, 0.7789, 0.2612], ["B", "1a", 0.7109, 0.1659, 0.2222], ["B", "1a", 0.7154, 0.0312, 0.3404], ["B", "1a", 0.7774, 0.1769, 0.9745], ["B", "1a", 0.7747, 0.3733, 0.5987], ["B", "1a", 0.7801, 0.6008, 0.0076], ["B", "1a", 0.7862, 0.3628, 0.7599], ["B", "1a", 0.7902, 0.6291, 0.3518], ["B", "1a", 0.7999, 0.8, 0.6281], ["B", "1a", 0.85, 0.0059, 0.224], ["B", "1a", 0.8727, 0.4403, 0.0919], ["B", "1a", 0.8721, 0.1762, 0.5005], ["B", "1a", 0.8787, 0.2025, 0.8418], ["B", "1a", 0.8841, 0.628, 0.8765], ["B", "1a", 0.8859, 0.4363, 0.2552], ["B", "1a", 0.9446, 0.644, 0.6309], ["B", "1a", 0.9472, 0.7788, 0.5126], ["B", "1a", 0.953, 0.0262, 0.5925], ["B", "1a", 0.9599, 0.0359, 0.759], ["B", "1a", 0.9616, 0.8015, 0.7865]], "relaxed_in": "r²SCAN", "starting_structure": "a guess, made by putting other elements into another crystal's structure, and relaxing or resizing it with learned potentials"}, "ground_state": {"method": "r²SCAN", "program": "our DFT code", "energy_above_hull_meV_per_atom": 3, "magnetic_order": "none"}, "notes_on_the_results": {"notes": ["The remaining notes are on the crystal's structure and ground state.", "The crystal's relaxation moved far from the starting structure."]}, "run_times": {"this_property": ["Our DFT code, r²SCAN single point with Bader charges (62 atoms, 100 k-points): 44 s on 16 vCPUs (AMD EPYC)."]}}